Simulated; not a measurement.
{"material": "P6₃/mmc WSe₂(0001) on Pnna SnWO₄(010)", "family": "junctions of semiconductors and insulators", "design": {"substrate": "SnWO4", "film": "WSe2", "fit": 1}, "method": "One abrupt interface between two stoichiometric slabs in vacuum, at 0 K, with the film strained to the substrate. Indices are on the axes of each space group's standard setting. Each crystal was relaxed beforehand in r²SCAN+rVV10 in VASP. The learned potential PET-MAD ranked its faces and endings, and with D3 chose the arrangement, and but for magnetic metals and some other magnets set the film's thinning and inner displacements and each slab's far face, which DFT holds as they are. r²SCAN+rVV10 in our DFT code (PAW, 480 eV, dipole correction) relaxed up to 6 Å on each side of the interface, and the same atoms of each slab alone, for up to three pairs of endings. The values are those of the pair with the highest work of separation less the cost of its two cuts, which is the potential's less what the bare slabs gain in DFT. Band edges are those of the unstrained bulk crystals in HSE06, plus any spin–orbit shift from r²SCAN in VASP, lined up by the atoms' potentials in each slab's middle, and followed to the interface along any field there.", "check_against_measurements": {"summary": "The valence offsets were compared with published measurements on 103 pairs, whatever face was measured, and the conduction offsets on 40, many of them derived from measured gaps. They were 0.91 and 0.93 eV off (root mean square). Half of the valence offsets were within 0.38 eV, but 19 missed by over 1 eV, and the worst by 3.9 eV. Sorted afterwards, those with a face that is said to be made neutral by a partly filled plane, or with a warning of a field, did no better than predicting no change, and those with a gap of over 6 eV were about 1.2 eV off. The work and the dipole are unchecked. About a fifth of the library was added after this comparison: most of its magnets, ordered alloys and semimetals, every crystal of over 24 atoms, and those with Pr, Nd or a noble gas.", "properties": {"valence offset": {"bar": "missed, with a mean error in a change of 0.92 eV, against a bar of 0.35 and 1.76 for predicting no change", "least_change_taken_as_resolved": "0.95 eV"}, "conduction offset": {"bar": "missed, with a mean error in a change of 0.70 eV, against a bar of 0.35 and 1.42 for predicting no change", "least_change_taken_as_resolved": "0.95 eV"}}}, "warnings": ["Nothing tests how far the two crystals would react in time, or whether this interface could be grown. Other faces, endings or oxygen contents can give very different values."], "caution": "Some of these results are doubtful; see the notes after them.", "substrate": {"formula": "SnWO4", "space_group": "Pnna", "lattice_lengths_A": [5.564, 11.667, 4.98], "face": "(010)", "cells_in_the_ending": 1, "outer_planes_before_relaxing": "Sn, O₂ at 1.2 Å, O₂ at 2.4 Å, W₂ at 2.9 Å (the cut goes through a plane of Sn₂, and leaves it partly filled, with Sn)", "on_the_relaxed_bare_face": "each element's outermost atom lies at a depth of 0.0 Å for Sn, 0.8 Å for O and 2.5 Å for W", "hse06_gap_eV": 1.78, "r2scan_rvv10_gap_without_spin_orbit_coupling_eV": 1.25, "spin_orbit_coupling_included": true, "bare_ionisation_energy_eV": 5.54, "bare_electron_affinity_eV": 3.76}, "film": {"formula": "WSe2", "space_group": "P6_3/mmc", "lattice_lengths_A": [3.299, 3.299, 13.083], "face": "(0001)", "cells_in_the_ending": 1, "outer_planes_before_relaxing": "Se, W at 1.7 Å", "on_the_relaxed_bare_face": "each element's outermost atom lies at a depth of 0.0 Å for Se and 1.7 Å for W", "note": "The lattice lengths are the unstrained crystal's, and the bare levels the strained film's.", "hse06_gap_eV": 1.42, "r2scan_rvv10_gap_without_spin_orbit_coupling_eV": 1.12, "spin_orbit_coupling_included": true, "bare_ionisation_energy_eV": 5.06, "bare_electron_affinity_eV": 3.65}, "fit": "6 cells of WSe₂(0001) on 2 of SnWO₄(010), with [1-100] along [100], in 55.4 Å² and 168 atoms; the film is strained by +0.6% and −2.6% in the plane and +0.8% along its normal", "values": {"valence_offset_eV": 0.38, "conduction_offset_eV": 0.02, "work_of_separation_J_per_m2": 0.21, "shortest_distance_across_A": 3.58, "interface_dipole_eV": -0.09, "alignment": "between types I and II, as the two conduction edges are nearly level"}, "standard_errors": {}, "definitions": {"valence_offset_eV": "The film's valence edge less the substrate's.", "conduction_offset_eV": "The film's conduction edge less the substrate's.", "work_of_separation_J_per_m2": "The energy to part the interface into two relaxed slabs, with the film still strained.", "shortest_distance_across_A": "The shortest distance between an atom of the substrate and one of the film.", "interface_dipole_eV": "How far joining raises the film's levels against the substrate's, from where a common vacuum level puts them."}, "search": ["the learned potential PET-MAD, with D3's dispersion, relaxed 32 placings, and has a work of separation of 0.24 J/m² for this one", "SnWO₄ ends, before relaxing and in one cell of its face, in Sn, O₂ at 1.2 Å, O₂ at 2.4 Å, W₂ at 2.9 Å (the cut goes through a plane of Sn₂, and leaves it partly filled, with Sn)", "WSe₂ ends, before relaxing and in one cell of its face, in Se, W at 1.7 Å"], "other_endings": [], "bonding": "shortest distance across 3.58 Å (Se–Sn, the film's atom first); contacts within 1.17 times their covalent radii and 0.7 Å of both atoms' shortest: none", "structure": {"cell_A": [[0.0, 5.564, 0.0], [-9.959, 0.0, 0.0], [0.0, 0.0, 64.0]], "symbols": "Sn O O O O W W O O O O Sn Sn O O O O W W O O O O Sn Sn O O O O W W O O O O Sn Sn O O O O W W O O O O Sn Sn O O O O W W O O O O Sn Sn O O O O W W O O O O Sn Sn O O O O W W O O O O Sn Sn O O O O W W O O O O Sn Se W Se Se W Se Se W Se Se W Se Se W Se Se W Se Se W Se Se W Se Se W Se Se W Se Se W Se Se W Se Se W Se Se W Se Se W Se Se W Se Se W Se Se W Se Se W Se Se W Se Se W Se Se W Se Se W Se Se W Se", "substrate_atoms": 96, "positions_from_the_learned_potential_A": [[-1.22, 3.9, 7.54], [-4.51, 4.72, 8.44], [-0.6, 2.09, 8.39], [-2.66, 0.75, 9.53], [-2.23, 3.66, 9.48], [-1.28, 1.72, 10.06], [-3.75, 4.56, 10.1], [-5.14, 0.43, 10.64], [-9.7, 3.18, 10.67], [-2.99, 5.02, 11.79], [-2.0, 2.25, 11.73], [-1.39, 4.17, 12.96], [-3.59, 1.39, 12.96], [-2.0, 0.55, 14.18], [-2.98, 3.33, 14.18], [-0.0, 4.86, 15.32], [-4.98, 2.08, 15.32], [-3.73, 3.68, 15.88], [-1.24, 0.89, 15.88], [-2.49, 4.86, 16.43], [-2.49, 2.08, 16.43], [-0.49, 0.55, 17.58], [-4.49, 3.33, 17.58], [-1.1, 4.17, 18.79], [-3.88, 1.39, 18.79], [-4.49, 5.01, 20.01], [-0.49, 2.23, 20.01], [-2.49, 0.7, 21.15], [-2.49, 3.48, 21.15], [-1.24, 1.89, 21.71], [-3.73, 4.67, 21.71], [-4.98, 0.7, 22.27], [-0.0, 3.48, 22.27], [-2.98, 5.01, 23.41], [-2.0, 2.23, 23.41], [-1.39, 4.17, 24.63], [-3.59, 1.39, 24.63], [-1.99, 0.53, 25.79], [-2.97, 3.32, 25.86], [-9.8, 5.11, 26.96], [-5.22, 2.36, 26.91], [-3.7, 3.82, 27.53], [-1.23, 0.99, 27.48], [-2.34, 4.82, 28.07], [-2.74, 1.91, 28.07], [-0.48, 0.82, 29.15], [-4.38, 3.45, 29.19], [-3.74, 1.62, 30.01], [-6.2, 3.9, 7.54], [-9.49, 4.72, 8.44], [-5.58, 2.09, 8.39], [-7.64, 0.75, 9.53], [-7.21, 3.66, 9.48], [-6.26, 1.72, 10.06], [-8.73, 4.56, 10.1], [-0.17, 0.43, 10.64], [-4.72, 3.18, 10.67], [-7.97, 5.02, 11.79], [-6.98, 2.25, 11.73], [-6.37, 4.17, 12.96], [-8.57, 1.39, 12.96], [-6.98, 0.55, 14.18], [-7.96, 3.33, 14.18], [-4.98, 4.86, 15.32], [-9.96, 2.08, 15.32], [-8.71, 3.68, 15.88], [-6.22, 0.89, 15.88], [-7.47, 4.86, 16.43], [-7.47, 2.08, 16.43], [-5.47, 0.55, 17.58], [-9.47, 3.33, 17.58], [-6.08, 4.17, 18.79], [-8.86, 1.39, 18.79], [-9.47, 5.01, 20.01], [-5.47, 2.23, 20.01], [-7.47, 0.7, 21.15], [-7.47, 3.48, 21.15], [-6.22, 1.89, 21.71], [-8.71, 4.67, 21.71], [-9.96, 0.7, 22.27], [-4.98, 3.48, 22.27], [-7.96, 5.01, 23.41], [-6.98, 2.23, 23.41], [-6.37, 4.17, 24.63], [-8.57, 1.39, 24.63], [-6.96, 0.53, 25.79], [-7.95, 3.32, 25.86], [-4.82, 5.12, 26.95], [-0.25, 2.36, 26.92], [-8.68, 3.82, 27.54], [-6.2, 0.99, 27.48], [-7.31, 4.82, 28.08], [-7.72, 1.9, 28.07], [-5.45, 0.83, 29.14], [-9.35, 3.44, 29.2], [-8.72, 1.6, 30.0], [-1.22, 4.69, 56.46], [-9.52, 3.77, 54.78], [-1.22, 4.68, 53.11], [-9.53, 3.76, 49.79], [-1.23, 4.67, 48.11], [-9.53, 3.76, 46.43], [-1.23, 4.68, 43.2], [-9.53, 3.76, 41.52], [-1.23, 4.68, 39.84], [-9.53, 0.04, 36.63], [-1.24, 0.95, 34.96], [-9.54, 0.03, 33.29], [-4.54, 4.69, 56.46], [-2.88, 3.77, 54.78], [-4.54, 4.68, 53.11], [-2.89, 3.76, 49.79], [-4.55, 4.67, 48.11], [-2.89, 3.76, 46.43], [-4.55, 4.68, 43.2], [-2.89, 3.76, 41.52], [-4.55, 4.68, 39.84], [-2.9, 0.03, 36.63], [-4.56, 0.95, 34.96], [-2.89, 0.03, 33.29], [-2.88, 1.9, 56.46], [-1.22, 0.99, 54.78], [-2.88, 1.9, 53.11], [-1.23, 0.97, 49.79], [-2.89, 1.89, 48.11], [-1.23, 0.97, 46.43], [-2.89, 1.9, 43.2], [-1.23, 0.98, 41.52], [-2.89, 1.9, 39.84], [-1.24, 2.82, 36.63], [-2.9, 3.73, 34.96], [-1.23, 2.82, 33.28], [-7.86, 4.69, 56.46], [-6.2, 3.77, 54.78], [-7.86, 4.68, 53.11], [-6.21, 3.76, 49.79], [-7.87, 4.67, 48.11], [-6.21, 3.76, 46.43], [-7.87, 4.68, 43.2], [-6.21, 3.76, 41.52], [-7.87, 4.68, 39.84], [-6.22, 0.04, 36.63], [-7.87, 0.95, 34.96], [-6.21, 0.04, 33.28], [-6.2, 1.9, 56.46], [-4.54, 0.99, 54.78], [-6.2, 1.9, 53.11], [-4.55, 0.97, 49.79], [-6.21, 1.89, 48.11], [-4.55, 0.97, 46.43], [-6.21, 1.9, 43.2], [-4.55, 0.98, 41.52], [-6.21, 1.9, 39.84], [-4.56, 2.82, 36.63], [-6.22, 3.74, 34.96], [-4.56, 2.82, 33.29], [-9.52, 1.9, 56.46], [-7.86, 0.99, 54.78], [-9.52, 1.9, 53.11], [-7.87, 0.97, 49.79], [-9.53, 1.89, 48.11], [-7.87, 0.97, 46.43], [-9.53, 1.9, 43.2], [-7.87, 0.98, 41.52], [-9.53, 1.9, 39.84], [-7.87, 2.82, 36.63], [-9.54, 3.73, 34.96], [-7.87, 2.83, 33.29]], "relaxed_positions_A": [[-1.22, 3.9, 7.54], [-4.51, 4.72, 8.44], [-0.6, 2.09, 8.39], [-2.66, 0.75, 9.53], [-2.23, 3.66, 9.48], [-1.28, 1.72, 10.06], [-3.75, 4.56, 10.1], [-5.14, 0.43, 10.64], [-9.7, 3.18, 10.67], [-2.99, 5.02, 11.79], [-2.0, 2.25, 11.73], [-1.39, 4.17, 12.96], [-3.59, 1.39, 12.96], [-2.0, 0.55, 14.18], [-2.98, 3.33, 14.18], [-0.0, 4.86, 15.32], [-4.98, 2.08, 15.32], [-3.73, 3.68, 15.88], [-1.24, 0.89, 15.88], [-2.49, 4.86, 16.43], [-2.49, 2.08, 16.43], [-0.49, 0.55, 17.58], [-4.49, 3.33, 17.58], [-1.1, 4.17, 18.79], [-3.88, 1.39, 18.79], [-4.49, 5.01, 20.01], [-0.49, 2.23, 20.01], [-2.49, 0.7, 21.15], [-2.49, 3.48, 21.15], [-1.24, 1.89, 21.71], [-3.73, 4.67, 21.71], [-4.98, 0.7, 22.27], [-0.0, 3.48, 22.27], [-2.98, 5.01, 23.41], [-2.0, 2.23, 23.41], [-1.39, 4.17, 24.63], [-3.59, 1.39, 24.63], [-1.99, 0.53, 25.8], [-2.97, 3.31, 25.87], [-9.82, 5.11, 26.98], [-5.23, 2.37, 26.93], [-3.7, 3.81, 27.54], [-1.23, 0.98, 27.49], [-2.36, 4.83, 28.09], [-2.75, 1.91, 28.08], [-0.51, 0.83, 29.17], [-4.38, 3.44, 29.21], [-3.75, 1.61, 30.0], [-6.2, 3.9, 7.54], [-9.49, 4.72, 8.44], [-5.58, 2.09, 8.39], [-7.64, 0.75, 9.53], [-7.21, 3.66, 9.48], [-6.26, 1.72, 10.06], [-8.73, 4.56, 10.1], [-0.17, 0.43, 10.64], [-4.72, 3.18, 10.67], [-7.97, 5.02, 11.79], [-6.98, 2.25, 11.73], [-6.37, 4.17, 12.96], [-8.57, 1.39, 12.96], [-6.98, 0.55, 14.18], [-7.96, 3.33, 14.18], [-4.98, 4.86, 15.32], [-9.96, 2.08, 15.32], [-8.71, 3.68, 15.88], [-6.22, 0.89, 15.88], [-7.47, 4.86, 16.43], [-7.47, 2.08, 16.43], [-5.47, 0.55, 17.58], [-9.47, 3.33, 17.58], [-6.08, 4.17, 18.79], [-8.86, 1.39, 18.79], [-9.47, 5.01, 20.01], [-5.47, 2.23, 20.01], [-7.47, 0.7, 21.15], [-7.47, 3.48, 21.15], [-6.22, 1.89, 21.71], [-8.71, 4.67, 21.71], [-9.96, 0.7, 22.27], [-4.98, 3.48, 22.27], [-7.96, 5.01, 23.41], [-6.98, 2.23, 23.41], [-6.37, 4.17, 24.63], [-8.57, 1.39, 24.63], [-6.97, 0.53, 25.79], [-7.95, 3.31, 25.87], [-4.84, 5.11, 26.96], [-0.25, 2.37, 26.93], [-8.68, 3.81, 27.55], [-6.2, 0.98, 27.48], [-7.33, 4.83, 28.09], [-7.73, 1.9, 28.07], [-5.48, 0.83, 29.16], [-9.33, 3.42, 29.22], [-8.72, 1.57, 29.99], [-1.22, 4.75, 56.61], [-9.52, 3.83, 54.93], [-1.22, 4.74, 53.26], [-9.53, 3.82, 49.94], [-1.23, 4.73, 48.26], [-9.53, 3.82, 46.59], [-1.23, 4.74, 43.35], [-9.53, 3.82, 41.68], [-1.23, 4.74, 40.0], [-9.53, 0.04, 36.62], [-1.24, 0.96, 34.95], [-9.54, 0.03, 33.27], [-4.54, 4.75, 56.61], [-2.88, 3.83, 54.93], [-4.54, 4.74, 53.26], [-2.89, 3.82, 49.94], [-4.55, 4.73, 48.26], [-2.89, 3.82, 46.59], [-4.55, 4.74, 43.35], [-2.89, 3.82, 41.68], [-4.55, 4.74, 40.0], [-2.9, 0.04, 36.62], [-4.56, 0.95, 34.94], [-2.89, 0.03, 33.28], [-2.88, 1.96, 56.61], [-1.22, 1.05, 54.93], [-2.88, 1.96, 53.26], [-1.23, 1.03, 49.94], [-2.89, 1.95, 48.26], [-1.23, 1.03, 46.59], [-2.89, 1.96, 43.35], [-1.23, 1.04, 41.68], [-2.89, 1.96, 40.0], [-1.24, 2.82, 36.63], [-2.89, 3.73, 34.95], [-1.23, 2.82, 33.27], [-7.86, 4.75, 56.61], [-6.2, 3.83, 54.93], [-7.86, 4.74, 53.26], [-6.21, 3.82, 49.94], [-7.87, 4.73, 48.26], [-6.21, 3.82, 46.59], [-7.87, 4.74, 43.35], [-6.21, 3.82, 41.68], [-7.87, 4.74, 40.0], [-6.22, 0.05, 36.62], [-7.88, 0.96, 34.94], [-6.22, 0.04, 33.26], [-6.2, 1.96, 56.61], [-4.54, 1.05, 54.93], [-6.2, 1.96, 53.26], [-4.55, 1.03, 49.94], [-6.21, 1.95, 48.26], [-4.55, 1.03, 46.59], [-6.21, 1.96, 43.35], [-4.55, 1.04, 41.68], [-6.21, 1.96, 40.0], [-4.56, 2.82, 36.62], [-6.22, 3.75, 34.95], [-4.56, 2.83, 33.27], [-9.52, 1.96, 56.61], [-7.86, 1.05, 54.93], [-9.52, 1.96, 53.26], [-7.87, 1.03, 49.94], [-9.53, 1.95, 48.26], [-7.87, 1.03, 46.59], [-9.53, 1.96, 43.35], [-7.87, 1.04, 41.68], [-9.53, 1.96, 40.0], [-7.88, 2.82, 36.62], [-9.54, 3.74, 34.95], [-7.87, 2.84, 33.28]], "largest_force_eV_per_A": 0.069}, "notes_on_the_results": {"warnings": ["SnWO₄'s bare levels, and so the dipole, are those of its partly filled plane, and may be far from a real surface's. So may the line-up, where the crystals hardly bond.", "The joined cell has rearranged, moving an atom of Se in WSe₂ by 1.8 Å, and another search could end elsewhere.", "Alone, the slab of WSe₂ has rearranged, moving an atom of Se by 1.8 Å, much as in the joined cell. Its bare levels are that slab's, and the work is measured against it."]}, "run_times": ["structure search with the learned potential PET-MAD and D3 (168 atoms): 282 s on 16 vCPUs (Intel Xeon).", "r²SCAN+rVV10 potentials and edges of a bulk crystal in our DFT code, 2 runs (6 to 24 atoms): 6 to 9 s each on 16 vCPUs (AMD EPYC).", "HSE06 band edges of a bulk crystal in our DFT code (24 atoms): 11 s on 60 vCPUs (AMD EPYC).", "HSE06 band edges of a bulk crystal in our DFT code (6 atoms): 15 s on 16 vCPUs (AMD EPYC).", "r²SCAN+rVV10 relaxation of a slab in our DFT code, 3 runs (72 to 168 atoms): 126 to 1,256 s each on 16 vCPUs (AMD EPYC, Intel Xeon).", "r²SCAN+rVV10 single point of a slab in our DFT code, 3 runs (72 to 168 atoms): 53 to 258 s each on 16 vCPUs (AMD EPYC, Intel Xeon)."]}